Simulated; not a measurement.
{"series": "Ordered monolayers: R–COOH → RCOO* + ½ H₂; bare Ni(111); 4.81 molecules per nm²", "what_changes": "the tail", "about": "These values are gathered from the members' own records, and the series may have further members that aren't given here. A pair of members is compared in the methods that have both. The methods disagree on it if two put it in opposite orders, each by more than any stated margin, and it's otherwise too close to tell if one is within that margin. Signs are counted likewise. A percentage is null where the mean size is within the margin. Agreement between methods doesn't show that they're right.", "quantities": [{"quantity": "the energy of the equation, per molecule, in eV", "methods_and_checks": ["Plane-wave PAW DFT in VASP 6.6.1, at 0 K with no vibrations. rev-vdW-DF2 relaxed the structures, and r²SCAN+rVV10, optB88-vdW and BEEF-vdW are single points on those. These calculations missed our marks against measured monolayers, as their changes of work function are off by 69 to 87%, mostly too negative, and their energies are unchecked. A second, harder search of 55 random layers found a packing over 0.1 eV lower for 3 of them, by up to 0.3 eV (16%). It moved their changes of work function, which depend strongly on the packing, by about 0.14 eV (12%) on average, and by up to 1.6 eV."], "members": [{"member": "R = ethyl", "rev-vdW-DF2": -1.0, "r²SCAN+rVV10": -1.31, "optB88-vdW": -1.18, "BEEF-vdW": -0.71}, {"member": "R = butyl", "rev-vdW-DF2": -1.15, "r²SCAN+rVV10": -1.46, "optB88-vdW": -1.39, "BEEF-vdW": -0.86}, {"member": "R = phenyl", "rev-vdW-DF2": -1.25, "r²SCAN+rVV10": -1.63, "optB88-vdW": -1.5, "BEEF-vdW": -0.88}, {"member": "R = benzyl", "rev-vdW-DF2": -1.21, "r²SCAN+rVV10": -1.58, "optB88-vdW": -1.5, "BEEF-vdW": -0.7}, {"member": "R = octyl", "rev-vdW-DF2": -1.47, "r²SCAN+rVV10": -1.77, "optB88-vdW": -1.87, "BEEF-vdW": -1.16}, {"member": "R = 11-aminoundecyl", "rev-vdW-DF2": -1.85, "r²SCAN+rVV10": -2.17, "optB88-vdW": -2.38, "BEEF-vdW": -1.4}, {"member": "R = 11-hydroxyundecyl", "rev-vdW-DF2": -1.79, "r²SCAN+rVV10": -2.13, "optB88-vdW": -2.32, "BEEF-vdW": -1.32}, {"member": "R = undec-10-enyl", "rev-vdW-DF2": -1.69, "r²SCAN+rVV10": -2.0, "optB88-vdW": -2.17, "BEEF-vdW": -1.34}, {"member": "R = undecyl", "rev-vdW-DF2": -1.72, "r²SCAN+rVV10": -2.05, "optB88-vdW": -2.23, "BEEF-vdW": -1.26}, {"member": "R = 12,12,12-trifluorododecyl", "rev-vdW-DF2": -1.76, "r²SCAN+rVV10": -2.12, "optB88-vdW": -2.33, "BEEF-vdW": -1.32}, {"member": "R = biphenyl-4-yl", "rev-vdW-DF2": -1.52, "r²SCAN+rVV10": -1.9, "optB88-vdW": -1.92, "BEEF-vdW": -1.04}, {"member": "R = dodecyl", "rev-vdW-DF2": -1.8, "r²SCAN+rVV10": -2.13, "optB88-vdW": -2.34, "BEEF-vdW": -1.36}, {"member": "R = octadecyl", "rev-vdW-DF2": -2.3, "r²SCAN+rVV10": -2.63, "optB88-vdW": -3.05, "BEEF-vdW": -1.7}], "agreement": {"margin": 0.1, "all methods": {"on_each_member's_sign": {"agree": 13, "disagree": 0}, "on_each_pair's_order": {"agree": 57, "disagree": 2, "too_close_to_tell": 19}}, "r²SCAN+rVV10 against rev-vdW-DF2": {"on_each_member's_sign": {"agree": 13, "disagree": 0}, "on_each_pair's_order": {"agree": 61, "disagree": 0, "too_close_to_tell": 17}, "mean_difference": -0.336, "mean_absolute_difference_as_percent_of_the_mean_size": 21.3, "mean_absolute_difference_in_changes_between_members_as_percent_of_their_mean_size": 7.8}, "optB88-vdW against rev-vdW-DF2": {"on_each_member's_sign": {"agree": 13, "disagree": 0}, "on_each_pair's_order": {"agree": 62, "disagree": 0, "too_close_to_tell": 16}, "mean_difference": -0.436, "mean_absolute_difference_as_percent_of_the_mean_size": 27.6, "mean_absolute_difference_in_changes_between_members_as_percent_of_their_mean_size": 45.6}, "BEEF-vdW against rev-vdW-DF2": {"on_each_member's_sign": {"agree": 13, "disagree": 0}, "on_each_pair's_order": {"agree": 58, "disagree": 0, "too_close_to_tell": 20}, "mean_difference": 0.42, "mean_absolute_difference_as_percent_of_the_mean_size": 26.6, "mean_absolute_difference_in_changes_between_members_as_percent_of_their_mean_size": 26.1}}}, {"quantity": "the change of work function, in eV", "methods_and_checks": ["Plane-wave PAW DFT in VASP 6.6.1, at 0 K with no vibrations. rev-vdW-DF2 relaxed the structures, and r²SCAN+rVV10, optB88-vdW and BEEF-vdW are single points on those. These calculations missed our marks against measured monolayers, as their changes of work function are off by 69 to 87%, mostly too negative, and their energies are unchecked. A second, harder search of 55 random layers found a packing over 0.1 eV lower for 3 of them, by up to 0.3 eV (16%). It moved their changes of work function, which depend strongly on the packing, by about 0.14 eV (12%) on average, and by up to 1.6 eV."], "members": [{"member": "R = ethyl", "rev-vdW-DF2": -1.54, "r²SCAN+rVV10": -1.41, "optB88-vdW": -1.49, "BEEF-vdW": -1.34}, {"member": "R = butyl", "rev-vdW-DF2": -1.57, "r²SCAN+rVV10": -1.45, "optB88-vdW": -1.5, "BEEF-vdW": -1.36}, {"member": "R = phenyl", "rev-vdW-DF2": -1.72, "r²SCAN+rVV10": -1.63, "optB88-vdW": -1.68, "BEEF-vdW": -1.55}, {"member": "R = benzyl", "rev-vdW-DF2": -1.3, "r²SCAN+rVV10": -1.19, "optB88-vdW": -1.25, "BEEF-vdW": -1.1}, {"member": "R = octyl", "rev-vdW-DF2": -1.54, "r²SCAN+rVV10": -1.4, "optB88-vdW": -1.45, "BEEF-vdW": -1.34}, {"member": "R = 11-aminoundecyl", "rev-vdW-DF2": -2.42, "r²SCAN+rVV10": -2.3, "optB88-vdW": -2.36, "BEEF-vdW": -2.18}, {"member": "R = 11-hydroxyundecyl", "rev-vdW-DF2": -2.23, "r²SCAN+rVV10": -2.11, "optB88-vdW": -2.16, "BEEF-vdW": -2.0}, {"member": "R = undec-10-enyl", "rev-vdW-DF2": -1.17, "r²SCAN+rVV10": -1.02, "optB88-vdW": -1.12, "BEEF-vdW": -0.96}, {"member": "R = undecyl", "rev-vdW-DF2": -1.46, "r²SCAN+rVV10": -1.34, "optB88-vdW": -1.42, "BEEF-vdW": -1.25}, {"member": "R = 12,12,12-trifluorododecyl", "rev-vdW-DF2": 0.01, "r²SCAN+rVV10": 0.18, "optB88-vdW": 0.07, "BEEF-vdW": 0.24}, {"member": "R = biphenyl-4-yl", "rev-vdW-DF2": -1.77, "r²SCAN+rVV10": -1.69, "optB88-vdW": -1.72, "BEEF-vdW": -1.6}, {"member": "R = dodecyl", "rev-vdW-DF2": -1.55, "r²SCAN+rVV10": -1.41, "optB88-vdW": -1.49, "BEEF-vdW": -1.35}, {"member": "R = octadecyl", "rev-vdW-DF2": -1.62, "r²SCAN+rVV10": -1.51, "optB88-vdW": -1.56, "BEEF-vdW": -1.42}], "agreement": {"margin": 0.3, "all methods": {"on_each_member's_sign": {"agree": 12, "disagree": 0, "too_close_to_tell": 1}, "on_each_pair's_order": {"agree": 42, "disagree": 0, "too_close_to_tell": 36}}, "r²SCAN+rVV10 against rev-vdW-DF2": {"on_each_member's_sign": {"agree": 12, "disagree": 0, "too_close_to_tell": 1}, "on_each_pair's_order": {"agree": 43, "disagree": 0, "too_close_to_tell": 35}, "mean_difference": 0.123, "mean_absolute_difference_as_percent_of_the_mean_size": 8.0, "mean_absolute_difference_in_changes_between_members_as_percent_of_their_mean_size": 4.7}, "optB88-vdW against rev-vdW-DF2": {"on_each_member's_sign": {"agree": 12, "disagree": 0, "too_close_to_tell": 1}, "on_each_pair's_order": {"agree": 42, "disagree": 0, "too_close_to_tell": 36}, "mean_difference": 0.0577, "mean_absolute_difference_as_percent_of_the_mean_size": 3.8, "mean_absolute_difference_in_changes_between_members_as_percent_of_their_mean_size": 2.6}, "BEEF-vdW against rev-vdW-DF2": {"on_each_member's_sign": {"agree": 12, "disagree": 0, "too_close_to_tell": 1}, "on_each_pair's_order": {"agree": 43, "disagree": 0, "too_close_to_tell": 35}, "mean_difference": 0.205, "mean_absolute_difference_as_percent_of_the_mean_size": 13.4, "mean_absolute_difference_in_changes_between_members_as_percent_of_their_mean_size": 4.0}}}]}